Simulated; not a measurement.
{"property": "segregation of a dopant, solute or vacancy to a planar fault", "host": "Mo", "host_structure": "bcc", "fault": "coherent twin boundary on (1 1 2)", "guest": "As on a site of Mo", "series": ["Guests on sites of Mo at the coherent twin boundary on (1 1 2) in bcc Mo"], "definition": "A segregation energy is that of the cell with the guest at a site, less that with it at the reference, 9.0 Å from the fault's middle. A negative one means that the fault binds the guest. The crystal is mirrored across the boundary.", "method": "r²SCAN, with plane waves and PAW, in a fixed periodic cell of 168 sites, in which the faults lie 18 Å apart and the guest 8.9 Å from its images. The learned potential PET-MAD, which knows no charge, relaxed 15 starts, with the guest or its neighbours pushed off each site. r²SCAN relaxed every atom, from each ideal site, keeping each start's symmetry, with each grain's centre held sideways, and also the joint centre of the two twin planes. The plane waves faded out smoothly about a cutoff of 450 eV, with Gaussian smearing of 0.2 eV, and energies are taken to zero width. It was relaxed on 4×4×1 k-points, and its energy is on 7×7×2. The DFT code's search for lower electronic states ran on each final structure, on the coarser mesh, and included magnetic ones. PBEsol and RPBE repeated the main sites as single points on r²SCAN's structures, at 300 and 300 eV. The structures were scaled by 0.993 for PBEsol and 1.008 for RPBE, which brings the pure host to that functional's own volume. There is no spin–orbit coupling, and no vibration or temperature. Neighbours are listed out to 3.33 Å, or to 1.22 times the nearest one's distance if that is more.", "known_errors": "These segregation energies haven't been checked against measurements. Wider or longer cells, or denser k-meshes, moved the energies of ten substitutional solutes in nonmagnetic elemental metals by 0.005 eV (5%) on average, and at most by 0.02. Larger cells weren't tried in compounds. A search with three times the starts and no symmetry changed one of 13 cases drawn at random, none of them an interstitial, by over 0.01 eV. That was Ni in TiN, by 0.06, which can leave its site in several directions. A metal's expansion is an estimate, corrected by the finer mesh's stress and a guessed stiffness, and can differ by 0.05 Å from its relaxed structure's.", "segregation_energy_on_the_site_nearest_the_fault's_middle_eV": {"r2SCAN": -0.177, "PBEsol": -0.15, "RPBE": -0.156}, "agreement": "The methods agree on the sign. They span 0.027, or 17% of their mean size.", "lowest_site_near_the_fault": {"height_ang": -1.36, "segregation_energy_eV": {"r2SCAN": -0.387, "PBEsol": -0.332, "RPBE": -0.342}}, "sites": [{"height_ang": 0.0, "segregation_energy_eV": {"r2SCAN": -0.177, "PBEsol": -0.15, "RPBE": -0.156}, "r2SCAN": {"without_the_guest": {"neighbours_ang": "2 Mo at 2.729, 2 Mo at 2.762, 4 Mo at 2.767, 4 Mo at 3.171, 2 Mo at 3.186", "bader_charge_e": 0.0}, "neighbours_ang": "4 Mo at 2.736, 4 Mo at 2.776, 4 Mo at 3.160, 2 Mo at 3.219", "move_off_the_site_ang": 0.02, "bader_charge_e": -0.85, "segregation_on_the_coarser_mesh_eV": -0.16}}, {"height_ang": -1.36, "segregation_energy_eV": {"r2SCAN": -0.387, "PBEsol": -0.332, "RPBE": -0.342}, "r2SCAN": {"without_the_guest": {"neighbours_ang": "1 Mo at 2.698, 3 Mo at 2.711, 2 Mo at 2.729, 2 Mo at 2.767, 1 Mo at 3.130, 2 Mo at 3.143, 2 Mo at 3.171", "bader_charge_e": -0.02}, "neighbours_ang": "1 Mo at 2.677, 1 Mo at 2.683, 2 Mo at 2.702, 1 Mo at 2.726, 1 Mo at 2.772, 2 Mo at 2.799, 1 Mo at 3.073, 2 Mo at 3.114, 2 Mo at 3.206", "move_off_the_site_ang": 0.05, "bader_charge_e": -0.86, "segregation_on_the_coarser_mesh_eV": -0.406}}, {"height_ang": -2.61, "segregation_energy_eV": {"r2SCAN": 0.002}, "r2SCAN": {"without_the_guest": {"neighbours_ang": "2 Mo at 2.711, 1 Mo at 2.719, 2 Mo at 2.729, 2 Mo at 2.734, 1 Mo at 2.762, 4 Mo at 3.143, 1 Mo at 3.150, 1 Mo at 3.186", "bader_charge_e": 0.01}, "neighbours_ang": "2 Mo at 2.727, 3 Mo at 2.751, 1 Mo at 2.755, 2 Mo at 2.768, 2 Mo at 3.123, 2 Mo at 3.133, 1 Mo at 3.144, 1 Mo at 3.207", "move_off_the_site_ang": 0.01, "bader_charge_e": -0.84, "segregation_on_the_coarser_mesh_eV": -0.001}}, {"height_ang": -7.75, "segregation_energy_eV": {"r2SCAN": 0.015}, "r2SCAN": {"without_the_guest": {"neighbours_ang": "7 Mo at 2.728, 1 Mo at 2.735, 6 Mo at 3.150", "bader_charge_e": 0.0}, "neighbours_ang": "1 Mo at 2.739, 5 Mo at 2.750, 2 Mo at 2.755, 3 Mo at 3.137, 3 Mo at 3.142", "move_off_the_site_ang": 0.0, "bader_charge_e": -0.85, "segregation_on_the_coarser_mesh_eV": 0.015}}, {"height_ang": -9.04, "role": "the reference", "stands_at_eV": 0.0, "r2SCAN": {"without_the_guest": {"neighbours_ang": "8 Mo at 2.728, 6 Mo at 3.150", "bader_charge_e": 0.0}, "neighbours_ang": "2 Mo at 2.741, 2 Mo at 2.748, 4 Mo at 2.754, 6 Mo at 3.140", "move_off_the_site_ang": 0.0, "bader_charge_e": -0.84}}], "relaxation_volume_at_the_reference_from_the_cell's_pressure_r2SCAN_ang3": -1.4, "clean_fault_r2SCAN": {"energy_mJ_per_m2": 637, "expansion_along_the_normal_ang": 0.07, "volume_for_each_site_ang3": 15.7}, "perfect_crystal_r2SCAN": {"space_group": "Im-3m (229)", "unstrained_cell_to_which_the_indices_refer": {"a_ang": 3.151, "b_ang": 3.151, "c_ang": 3.151, "alpha": 90.0, "beta": 90.0, "gamma": 90.0}, "bulk_modulus_at_fixed_shape_and_sites_GPa": 272}, "structures_r2SCAN": {"about": "The atoms are those nearest the guest, in Å from it, with z along the fault's normal.", "cell_ang": [[0.0, -8.912, 0.0], [8.186, 4.456, 0.0], [0.0, 0.0, 36.151]], "at_a_height_of_0.0_ang": ["As 0.000 0.000 0.000", "Mo -0.865 0.000 -2.595", "Mo -0.865 0.000 2.595", "Mo -2.735 0.000 0.000", "Mo 2.739 0.000 0.000", "Mo 0.943 -2.227 -1.363", "Mo 0.943 -2.227 1.363", "Mo 0.943 2.227 -1.363", "Mo 0.943 2.227 1.363", "Mo -1.788 2.232 -1.345", "Mo -1.788 2.232 1.345", "Mo -1.788 -2.232 -1.345", "Mo -1.788 -2.232 1.345", "Mo 1.857 0.000 -2.630", "Mo 1.857 0.000 2.630", "Mo -3.611 0.000 -2.609", "Mo -3.611 0.000 2.609", "Mo 0.023 4.456 0.000", "Mo 0.046 -2.234 -3.899", "Mo 0.046 -2.234 3.899", "Mo 0.046 2.234 -3.899", "Mo 0.046 2.234 3.899", "Mo 3.673 -2.222 -1.353", "Mo 3.673 -2.222 1.353", "Mo 3.673 2.222 -1.353", "Mo 3.673 2.222 1.353"], "at_the_reference": ["As 0.000 0.000 0.000", "Mo -0.910 0.000 -2.586", "Mo 0.910 0.000 2.586", "Mo 2.748 0.000 -0.001", "Mo -2.748 0.000 0.001", "Mo -0.921 2.250 1.294", "Mo 0.921 2.250 -1.294", "Mo -0.921 -2.250 1.294", "Mo 0.921 -2.250 -1.294", "Mo -1.815 2.218 -1.279", "Mo 1.815 2.218 1.279", "Mo -1.815 -2.218 -1.279", "Mo 1.815 -2.218 1.279", "Mo -1.818 0.000 2.562", "Mo 1.818 0.000 -2.562", "Mo 0.000 -4.456 0.000", "Mo -3.640 -2.230 1.285", "Mo 3.640 2.230 -1.285", "Mo -3.640 2.230 1.285", "Mo 3.640 -2.230 -1.285", "Mo 0.000 2.233 3.860", "Mo 0.000 2.233 -3.860", "Mo 3.645 0.000 2.571", "Mo 0.000 -2.233 3.860", "Mo 0.000 -2.233 -3.860", "Mo -3.645 0.000 -2.571"]}, "run_times": ["r²SCAN relaxation of the perfect crystal, in the DFT code (1 atoms): 13 s on 8 vCPUs (AMD EPYC).", "a search of a boundary's structures on the learned potential PET-MAD (28 atoms): 36 s on 16 vCPUs (Intel Xeon).", "r²SCAN relaxation of a fault, with single points of it and of the perfect crystal, in the DFT code, in which at least one calculation stopped for want of memory (28 atoms): 1,728 s on 16 vCPUs (AMD EPYC).", "a search of a guest's sites and forms on the learned potential PET-MAD (168 atoms): 79 s on 16 vCPUs (AMD EPYC).", "r²SCAN runs of the wide cell without a guest, in the DFT code, 2 runs (168 atoms): 147 to 1,948 s each on 16 vCPUs (AMD EPYC).", "r²SCAN relaxation and single point of a guest at one site, in the DFT code, 5 runs (168 atoms): 1,946 to 3,006 s each on 32 vCPUs (AMD EPYC, Intel Xeon).", "PBEsol search for the perfect crystal's volume, in the DFT code (1 atoms): 5 s on 8 vCPUs (AMD EPYC).", "PBEsol single points on r²SCAN's structures, in the DFT code, 3 runs (168 atoms): 1,284 to 1,749 s each on 16 vCPUs (AMD EPYC).", "RPBE search for the perfect crystal's volume, in the DFT code (1 atoms): 6 s on 8 vCPUs (AMD EPYC).", "RPBE single points on r²SCAN's structures, in the DFT code, 3 runs (168 atoms): 1,189 to 1,605 s each on 16 vCPUs (AMD EPYC)."]}